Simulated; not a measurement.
{"formula": "Th2CmO6", "space_group": "P-3m1", "property": "plasma frequency and Fermi velocity", "method": {"name": "r²SCAN", "program": "The DFT code and BoltzTraP2 26.3.1", "known_error": "In our tests on 28 metals, its plasma frequencies missed the measured ones by 13% in the median and were mostly too high, most of all in the magnets Fe and FeSn, at 1.7 and 2.6 times the measured."}, "notes": ["BoltzTraP2 interpolated the bands from 1103 irreducible k-points. The sums over the Fermi surface are at 300 K, without spin–orbit coupling. The plasma frequency is Drude's, unscreened. All electrons are taken to have one mean free path λ, which isn't calculated. Correlations that make electrons heavier are left out.", "In reality an actinide's 5f bands are much changed by spin–orbit coupling and by correlation, which are left out, so these figures are only a rough guide wherever those bands reach the Fermi level.", "These are the figures of the magnetic order that is given, and can change much with that order.", "The remaining notes are on the crystal's structure and ground state.", "Nearly all the compounds of Cm from which the hull is built are copies of like elements' compounds, so a missing competing phase is likelier than usual.", "A partly filled 5f shell has several states in r²SCAN, and a calculation can end in one that is up to 0.1 eV per atom above the lowest, with another gap and another ranking of the magnetic orders.", "The ground state's moments on curium are the spins alone, without the orbital moments that spin–orbit coupling brings. The real moments on curium, and their order, may be quite different, or they may vanish.", "r²SCAN can choose the wrong magnetic order in a metal."], "caution": "Some of these results are doubtful; see the notes after them.", "values": {"plasma_frequency_eV": 1.21, "rms_fermi_velocity_1e5_m_per_s": 2.04, "resistivity_times_mean_free_path_1e-16_ohm_m2": 73.3, "lowest_plasma_frequency_eV": 0.15, "highest_plasma_frequency_eV": 1.48, "resistivity_times_mean_free_path_along_best_axis_1e-16_ohm_m2": 49.2, "resistivity_times_mean_free_path_along_worst_axis_1e-16_ohm_m2": null, "spin_polarisation_of_current_percent": 100}, "structure": {"cell": {"a": 3.922, "c": 9.597}, "sites": [["Th", "2d", "1/3", "2/3", 0.3296], ["Cm", "1a", 0, 0, 0], ["O", "2c", 0, 0, 0.2448], ["O", "2d", "1/3", "2/3", 0.0769], ["O", "2d", "1/3", "2/3", 0.5847]], "relaxed_in": "r²SCAN", "starting_structure": "a guess, made by putting other elements into another crystal's structure, with its cell estimated from like compounds, by learned potentials and a fit to DFT's volumes"}, "ground_state": {"method": "r²SCAN", "program": "dft", "energy_above_hull_meV_per_atom": 16, "magnetic_order": "ferromagnetic", "kind_of_order_is_decided_in_this_method": false}, "notes_on_the_results": {"notes": ["The plasma frequency is 1.48 eV in the ab plane and 0.15 along c, with a root mean square of 1.21.", "The resistivity times λ is 49.2 × 10⁻¹⁶ Ω m² in the ab plane and 3600 along c, with a harmonic mean of 73.3. A product of over 999 isn't given as a value, since it is only rough, and the k-mesh's noise can make it far too low.", "The mean plasma frequency is 1.21 eV for the majority spin and 0.00 eV for the minority spin, which add in squares. In these sums the two spins have 0.19 and 0.00 states per eV and atom. With one relaxation time, the current's spin polarisation is 100%, in favour of the majority spin.", "A plasma frequency under 0.2 eV may be mostly the k-mesh's noise.", "In this method it has few carriers, whose number rests on a slight overlap of the bands, so these figures are only rough.", "The remaining notes are on the crystal's structure and ground state.", "The magnetic order is undecided, since the lowest states are too close to rank with confidence.", "r²SCAN puts the filled 5f levels of curium too high and the empty ones too low, which can close a gap, and then makes its magnetic order unreliable. Such salts are usually insulators, so the real crystal may well have a gap."]}, "run_times": {"this_property": ["r²SCAN single point with band energies, 8 runs (9 atoms, 1,152 k-points, spin-polarised): from 28 s (bands at 320 k-points) to 91 s (bands at 551 k-points) on 16 vCPUs (Intel Xeon), summing to 7.4 min.", "BoltzTraP2, band interpolation and Boltzmann transport, 4 runs (9 atoms, 4 bands): from 4 s (69 irreducible k-points) to 9 s (1,103 irreducible k-points) on 4 vCPUs (AMD EPYC), summing to 21 s.", "Together these used 2.0 vCPU-hours."]}}